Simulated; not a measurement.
{"formula": "V5S6", "space_group": "P-31c", "property": "orbital make-up of the electronic states", "method": {"name": "r²SCAN, with Löwdin's projections of the states", "program": "our DFT code", "known_error": "In our tests on 61 crystals, our DFT code and VASP agreed within 0.05 eV on a centre and 1 point on a share nine times in ten, but another choice of orbitals often changes a share by 10 to 60% of itself, and typically moves a centre by 0.1 eV, or by 0.3 for an early metal's d and 0.7 for a metal's p."}, "notes": ["Our DFT code projects the states on free atoms' orbitals, made orthogonal by Löwdin's method, and our own script averages over energy, so counts and shares are approximate.", "A shell's centre is the mean energy of the middle 80% of its filled states, over all its element's atoms, and its marks are the means around their 10% and 90% points. Its count includes its share of the bonds, so a formally empty shell has one too.", "Energies are from the Fermi level, and states are counted down to −17 eV. A shell may have gaps between its marks, so its centre is a mean and needn't be a level. Weight in a distant band can pull a mark far out, and the centre too.", "Densities of states are of both spins, and are converged to about 5%, except beside narrow peaks and in dips. Those at the Fermi level are averaged over about 0.1 eV, so beside a steep edge they take in its tail.", "The rest of the states lies in shells that aren't named, such as most elements' outer s, or in no orbital, as between the atoms. Most metals' empty p shells aren't projected on, so their neighbours' counts and shares take in part of that weight.", "The remaining notes are on the crystal's structure and ground state.", "A non-collinear magnetic order, of which none was calculated, may be lower.", "Without a U, r²SCAN can turn an insulating sulfide or selenide with moments into a metal, as r²SCAN did GaV₄S₈ in our tests, though most such metals had no gap in HSE06 either.", "r²SCAN can give a metal moments that are too large, or that the real one lacks, and can choose the wrong order.", "r²SCAN's large moments on V made several metals' volumes over 5% too large in our tests."], "caution": "The crystal's structure or ground state is in some doubt; see the notes after the results.", "values": {"filled_shells": {"V 3d": {"electrons_per_atom": 3.8, "centre_eV": -1.98, "lower_mark_eV": -5.7, "upper_mark_eV": -0.3}, "S 3p": {"electrons_per_atom": 4.7, "centre_eV": -4.23, "lower_mark_eV": -6.1, "upper_mark_eV": -2.2}}, "states_at_the_fermi_level_per_eV_per_atom": 0.2, "mean_states_per_eV_per_atom_in_ranges_from_the_fermi_level": {"−1.5 to 0 eV": 0.77, "−0.3 to 0 eV": 0.6, "0 to 0.3 eV": 0.15, "0 to 1.5 eV": 0.35}, "shares_at_the_fermi_level_percent": {"V 3d": 82, "S 3p": 15, "the rest": 3}, "states_at_the_fermi_level_per_eV_per_atom_of_its_element": {"V 3d": 0.37, "S 3p": 0.058}}, "structure": {"cell": {"a": 5.998, "c": 11.537}, "sites": [["V", "2a", 0, 0, 0.25], ["V", "2b", 0, 0, 0], ["V", "2c", "1/3", "2/3", 0.25], ["V", "4f", "1/3", "2/3", 0.5058], ["S", "12i", 0.0041, 0.336, 0.124]], "relaxed_in": "r²SCAN", "starting_structure": "a guess, made by putting other elements into another crystal's structure, and relaxing or resizing it with learned potentials"}, "ground_state": {"method": "r²SCAN", "program": "our DFT code", "energy_above_hull_meV_per_atom": 0, "magnetic_order": "ferrimagnetic", "kind_of_order_is_decided_in_this_method": false}, "notes_on_the_results": {"notes": ["Within 1.5 eV of the Fermi level the density of states, per eV and atom and averaged over about 0.1 eV, is highest (1.14) at −0.85 eV. It stays above half of that from −1.28 to −0.12 eV. Within 1.5 eV of the Fermi level it is lowest (0.079) at +0.35 eV.", "The remaining notes are on the crystal's structure and ground state.", "The magnetic order is undecided, since the lowest states are too close to rank with confidence.", "In its magnetic order, a distortion shifts atoms by up to 0.01 Å, which is averaged out in the structure that is given."]}, "run_times": {"this_property": ["Our DFT code, r²SCAN single point with density of states (22 atoms, 147 k-points, 1,014-point k-mesh for the density of states, spin-polarised): 91 s on 16 vCPUs (AMD EPYC)."]}}